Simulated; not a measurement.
{"formula": "Ba2PtF6", "space_group": "Cmce", "property": "effective masses", "method": {"name": "r²SCAN without spin–orbit coupling or phonons, as the bare bands' conductivity masses, averaged over each edge's carriers at 300 K", "program": "The DFT code and BoltzTraP2 26.3.1"}, "notes": ["A carrier's mass is the harmonic mean over directions.", "The distance to the next band is the least at one k-point, among the states within 0.1 eV of the edge.", "Spin–orbit coupling on its heavy atoms can change the masses markedly.", "Values are capped at 50 mₑ. A heavier mass is only rough, and the interpolation's noise can make it far too light.", "Coordinates of k are in the reciprocal axes of the conventional cell.", "The remaining notes are on the crystal's structure and ground state.", "In our tests on compounds of Rh, Ir, Pd, Pt or Au with oxygen or a halogen, the gap in r²SCAN was typically 30 to 50% narrower than HSE06's, which may itself be too wide.", "With spin–orbit coupling a gap in r²SCAN is usually too narrow, so it needn't be nearer the real one than the gap without."], "caution": "Some of these results are doubtful; see the notes after them.", "values": {"electron_mass_mₑ": 16, "electron_masses_by_direction_mₑ": {"along c": 11, "along b": 11, "along a": "over 50"}, "electron_density_of_states_mass_mₑ": 18, "effective_density_of_conduction_states_at_300_K_per_cm3": 2e+21, "conduction_bottom_at": "zone-boundary point k = (0.5, 0.5, 0.5)", "distance_to_the_next_conduction_band_eV": 0.0, "hole_mass_mₑ": 7.5, "hole_masses_by_direction_mₑ": {"along b": 5.0, "along c": 5.1, "along a": "over 50"}, "hole_density_of_states_mass_mₑ": 22, "effective_density_of_valence_states_at_300_K_per_cm3": 2.6e+21, "valence_top_at": "zone-boundary point k = (0.5, 0.5, 0.5)", "distance_to_the_next_valence_band_eV": 0.0}, "structure": {"cell": {"a": 16.943, "b": 6.256, "c": 6.25}, "sites": [["Ba", "8d", 0.3393, 0, 0], ["Pt", "4a", 0, 0, 0], ["F", "8e", 0.25, 0.2428, 0.25], ["F", "16g", 0.0852, 0.1538, 0.8458]], "relaxed_in": "r²SCAN", "starting_structure": "a guess, made by putting other elements into another crystal's structure, and relaxing or resizing it with learned potentials"}, "ground_state": {"method": "r²SCAN", "program": "dft", "energy_above_hull_meV_per_atom": 72, "magnetic_order": "none"}, "notes_on_the_results": {"notes": ["Electrons, whose edge lies at the zone-boundary point k = (0.5, 0.5, 0.5): 10.6 mₑ along c, 11.0 along b and 200 along a, with a harmonic mean of 15.8. Their density-of-states mass, with all bands and valleys, is 18.3 mₑ. Two bands meet at the edge, to within 5 meV.", "Holes, whose edge lies at the zone-boundary point k = (0.5, 0.5, 0.5): 5.00 mₑ along b, 5.06 along c and 1700 along a, with a harmonic mean of 7.53. Their density-of-states mass, with all bands and valleys, is 22.3 mₑ. Two bands meet at the edge, to within 5 meV."], "on_the_method": {"known_error": "We have no test on bands as narrow as its electrons' and holes', whose masses depend strongly on the functional, and whose real carriers often hop as small polarons."}}, "run_times": {"this_property": ["r²SCAN single point with band energies, 5 runs (18 atoms, 36 k-points): from 9 s (bands at 36 k-points) to 23 s (bands at 320 k-points) on 16 vCPUs (AMD EPYC), summing to 89 s.", "r²SCAN single point with band energies (18 atoms, 36 k-points, bands at 2 k-points): 13 s on 4 vCPUs (AMD EPYC).", "BoltzTraP2, band interpolation and Boltzmann transport (18 atoms, 10 bands, 469 irreducible k-points): 7 s on 4 vCPUs (AMD EPYC).", "Together these used 25 vCPU-minutes."]}}